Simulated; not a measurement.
{"formula": "Al2TeO6", "space_group": "P4_2/mnm", "property": "phonon spectrum", "method": {"name": "harmonic phonons by finite displacements in r²SCAN", "program": "The DFT code for the forces and phonopy 4.13 for the interpolation, with our own scripts for the force constants and sums", "known_error": "In our tests of r²SCAN on insulators without moments, the highest optical frequency at Γ, without any longitudinal shift, was typically 1.3% from the measured one (91 crystals) and the entropy at 298 K 1.2% (62), with nine in ten within about 6 and 4%, but one soft polar mode was 30% too low."}, "notes": ["The force constants are from frozen waves at 8 distinct wavevectors, on a superlattice that is at least 12 Å across.", "The LO–TO splitting is from Born charges and ε∞ found by perturbation theory with r²SCAN.", "The optical frequencies at Γ are without the shift of the longitudinal modes.", "The sums over the modes are given whether or not the crystal survives to each temperature, and leave out anharmonicity and thermal expansion.", "An instability between the calculated wavevectors could be missed, as could a weak one to a uniform strain.", "The Debye temperature is that of a Debye spectrum with the same mean frequency, and can lie far from the usual one, which rests on the sound waves.", "The dispersion's lines are in the reciprocal axes of the conventional cell, and run from Γ up to the wave that doubles the primitive cell. A point with * is interpolated, which is least sure for the lowest branches, and can make a real mode imaginary. At ζ = 0 the longitudinal modes have their shift for that direction.", "The values leave out spin–orbit coupling.", "The remaining notes are on the crystal's structure and ground state.", "The gap in r²SCAN is typically 20 to 30% too narrow, by our tests."], "values": {"has_imaginary_modes": false, "highest_frequency_cm-1": 861, "optical_frequencies_at_gamma_cm-1": [154, 154, 171, 229, 257, 257, 266, 304, 316, 316, 350, 350, 351, 351, 358, 381, 381, 386, 386, 410, 435, 438, 441, 454, 454, 476, 492, 492, 508, 541, 560, 560, 571, 571, 617, 621, 623, 649, 649, 674, 674, 684, 690, 690, 722, 722, 780, 785, 799, 807, 829], "highest_longitudinal_frequency_at_gamma_cm-1": 861, "frequencies_at_zone_boundary_cm-1": {"Z": [97, 97, 101, 101, 174, 174, 207, 207, 273, 273, 308, 308, 351, 351, 354, 354, 356, 356, 363, 363, 364, 364, 427, 427, 434, 434, 464, 464, 497, 497, 512, 512, 528, 528, 586, 586, 621, 621, 646, 646, 652, 652, 683, 683, 683, 683, 733, 733, 755, 755, 816, 816, 833, 833], "M": [146, 146, 172, 172, 191, 191, 253, 253, 255, 255, 298, 298, 335, 335, 335, 335, 337, 337, 345, 345, 398, 398, 422, 422, 434, 434, 497, 497, 501, 501, 505, 505, 575, 575, 578, 578, 587, 587, 590, 590, 598, 598, 643, 643, 687, 687, 711, 711, 793, 793, 802, 802, 822, 822], "A": [150, 150, 163, 163, 228, 228, 228, 228, 286, 286, 310, 310, 333, 333, 337, 337, 345, 345, 350, 350, 354, 354, 364, 364, 465, 465, 492, 492, 517, 517, 525, 525, 557, 557, 571, 571, 587, 587, 596, 596, 610, 610, 641, 641, 696, 696, 701, 701, 787, 787, 806, 806, 823, 823], "X": [169, 169, 182, 182, 207, 207, 250, 250, 266, 266, 288, 288, 313, 313, 332, 332, 339, 339, 387, 387, 388, 388, 400, 400, 432, 432, 466, 466, 484, 484, 508, 508, 556, 556, 564, 564, 580, 580, 604, 604, 616, 616, 693, 693, 709, 709, 741, 741, 776, 776, 799, 799, 846, 846], "R": [177, 177, 184, 184, 222, 222, 240, 240, 282, 282, 283, 283, 311, 311, 343, 343, 347, 347, 360, 360, 380, 380, 384, 384, 424, 424, 458, 458, 507, 507, 524, 524, 538, 538, 574, 574, 584, 584, 599, 599, 621, 621, 688, 688, 720, 720, 726, 726, 774, 774, 823, 823, 827, 827]}, "dispersion_cm-1": {"(ζ, 0, 0)": {"ζ = 0": [0, 0, 0, 154, 154, 171, 229, 257, 257, 266, 304, 316, 319, 350, 351, 351, 358, 361, 381, 386, 386, 410, 435, 435, 438, 441, 454, 476, 492, 492, 508, 513, 541, 560, 560, 571, 579, 617, 621, 623, 649, 657, 674, 674, 684, 690, 722, 722, 780, 785, 799, 807, 829, 862], "ζ = 1/4*": [97, 116, 141, 168, 174, 200, 209, 258, 260, 267, 296, 311, 319, 326, 342, 356, 358, 359, 370, 377, 391, 403, 408, 411, 434, 449, 460, 482, 487, 489, 492, 516, 548, 560, 564, 565, 576, 600, 606, 611, 633, 635, 670, 693, 700, 717, 722, 737, 783, 784, 785, 806, 835, 856], "ζ = 1/2": [169, 169, 182, 182, 207, 207, 250, 250, 266, 266, 288, 288, 313, 313, 332, 332, 339, 339, 387, 387, 388, 388, 400, 400, 432, 432, 466, 466, 484, 484, 508, 508, 556, 556, 564, 564, 580, 580, 604, 604, 616, 616, 693, 693, 709, 709, 741, 741, 776, 776, 799, 799, 846, 846]}, "(ζ, ζ, 0)": {"ζ = 0": [0, 0, 0, 154, 154, 171, 229, 257, 257, 266, 304, 316, 319, 350, 351, 351, 358, 361, 381, 386, 386, 410, 435, 435, 438, 441, 454, 476, 492, 492, 508, 513, 541, 560, 560, 571, 579, 617, 621, 623, 649, 657, 674, 674, 684, 690, 722, 722, 780, 785, 799, 807, 829, 862], "ζ = 1/4": [98, 131, 159, 187, 199, 207, 236, 254, 259, 264, 289, 299, 304, 330, 342, 345, 347, 359, 364, 375, 386, 392, 414, 417, 434, 440, 467, 479, 484, 493, 495, 517, 545, 565, 566, 570, 586, 591, 597, 604, 634, 646, 647, 680, 697, 700, 717, 743, 771, 785, 796, 812, 828, 848], "ζ = 1/2": [146, 146, 172, 172, 191, 191, 253, 253, 255, 255, 298, 298, 335, 335, 335, 335, 337, 337, 345, 345, 398, 398, 422, 422, 434, 434, 497, 497, 501, 501, 505, 505, 575, 575, 578, 578, 587, 587, 590, 590, 598, 598, 643, 643, 687, 687, 711, 711, 793, 793, 802, 802, 822, 822]}, "(0, 0, ζ)": {"ζ = 0": [0, 0, 0, 154, 154, 171, 229, 257, 257, 266, 304, 316, 316, 350, 350, 351, 351, 358, 381, 381, 386, 386, 410, 435, 439, 441, 454, 454, 476, 492, 492, 508, 560, 560, 571, 571, 617, 621, 623, 649, 649, 674, 674, 684, 690, 690, 722, 722, 769, 780, 799, 807, 829, 844], "ζ = 1/4*": [51, 51, 92, 138, 138, 181, 223, 241, 265, 265, 313, 313, 329, 344, 348, 348, 354, 354, 366, 366, 394, 407, 407, 410, 448, 448, 451, 462, 473, 499, 499, 512, 545, 545, 581, 581, 619, 622, 631, 648, 648, 674, 677, 677, 688, 688, 725, 729, 764, 765, 811, 811, 829, 841], "ζ = 1/2": [97, 97, 101, 101, 174, 174, 207, 207, 273, 273, 308, 308, 351, 351, 354, 354, 356, 356, 363, 363, 364, 364, 427, 427, 434, 434, 464, 464, 497, 497, 512, 512, 528, 528, 586, 586, 621, 621, 646, 646, 652, 652, 683, 683, 683, 683, 733, 733, 755, 755, 816, 816, 833, 833]}}, "density_of_states": {"bin_width_cm-1": 50, "percent_of_modes": [0, 1, 2, 6, 5, 7, 10, 11, 6, 7, 6, 10, 7, 5, 6, 4, 6, 0]}, "mean_frequency_cm-1": 476, "mean_frequency_by_element_cm-1": {"Al": 417, "Te": 275, "O": 529}, "debye_temperature_of_the_mean_frequency_K": 913, "widest_gap_cm-1": 0, "zero_point_energy_meV_per_atom": 88.6, "vibrational_free_energy_meV_per_atom": {"50 K": 89, "100 K": 88, "200 K": 84, "298 K": 75, "600 K": 14, "1000 K": -119}, "vibrational_entropy_J_per_K_mol_atoms": {"50 K": 0.2, "100 K": 1.6, "200 K": 6.5, "298 K": 12.1, "600 K": 25.7, "1000 K": 37.5}, "isochoric_heat_capacity_J_per_K_mol_atoms": {"50 K": 0.7, "100 K": 3.8, "200 K": 11.2, "298 K": 16.3, "600 K": 22.1, "1000 K": 23.8}, "isochoric_specific_heat_at_298_K_J_per_g_K": 0.528, "mean_on_site_force_constant_N_per_m": {"Al": 309, "Te": 802, "O": 298}, "rms_displacement_along_one_axis_at_298_K_Å": {"Al": 0.055, "Te": 0.043, "O": 0.062}, "rms_displacement_along_one_axis_at_0_K_Å": {"Al": 0.042, "Te": 0.025, "O": 0.049}, "rms_displacement_by_axis_at_298_K_Å": {"Al": {"c": 0.05, "perpendicular to c": 0.058}, "Te": {"c": 0.04, "perpendicular to c": 0.045}, "O": {"c": 0.056, "perpendicular to c": 0.065}}}, "structure": {"cell": {"a": 4.455, "c": 8.724}, "sites": [["Al", "4e", 0, 0, 0.335], ["Te", "2a", 0, 0, 0], ["O", "4f", 0.3066, 0.3066, 0], ["O", "8j", 0.3038, 0.3038, 0.332]], "relaxed_in": "r²SCAN", "starting_structure": "a guess, made by putting other elements into another crystal's structure, and relaxing or resizing it with learned potentials"}, "ground_state": {"method": "r²SCAN", "program": "dft", "energy_above_hull_meV_per_atom": 0, "magnetic_order": "none"}, "notes_on_the_results": {"notes": ["The zone's boundary is listed only where a wave doubles the cell. The softest mode there has 54% of its kinetic energy on Te, 28% on O and 18% on Al, and moves the atoms mostly perpendicular to c. Te moves furthest.", "The spectrum has no gap wider than 6 cm⁻¹."]}, "run_times": {"this_property": ["r²SCAN single point (18 atoms, 128 k-points): 14 s on 4 vCPUs (AMD EPYC).", "r²SCAN single point, 59 runs: from 10 s (18 atoms, 128 k-points) to 56 s (72 atoms, 32 k-points) on 16 vCPUs (AMD EPYC), summing to 26 min.", "r²SCAN DFPT permittivity and Born charges with their ground state (18 atoms, 75 k-points, further k-points of its own for the field's response): 8 s on 16 vCPUs (AMD EPYC).", "phonopy, phonon spectrum and thermal properties from given force constants (18 atoms): 3 s on 4 vCPUs (AMD EPYC).", "phonopy, phonon density of states from given force constants (18 atoms): 3 s on 4 vCPUs (AMD EPYC).", "phonopy, phonon dispersion from given force constants (18 atoms): 2 s on 4 vCPUs (AMD EPYC).", "Together these used 7.0 vCPU-hours."]}}